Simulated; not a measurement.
{"material": "R-3m Ba₃Nb₂O₈(0001) on Pmc2₁ InGaN₂(100) [wurtzite (11-20)]", "family": "junctions of semiconductors and insulators", "design": {"substrate": "InGaN2", "film": "Ba3Nb2O8", "fit": 1}, "method": "One abrupt interface between two stoichiometric slabs in vacuum, at 0 K, with the film strained to the substrate. Indices are on the axes of each space group's standard setting. Each crystal was relaxed beforehand in r²SCAN+rVV10 in VASP. The learned potential PET-MAD ranked its faces and endings, and with D3 chose the arrangement, and but for magnetic metals and some other magnets set the film's thinning and inner displacements and each slab's far face, which DFT holds as they are. r²SCAN+rVV10 in our DFT code (PAW, 480 eV, dipole correction) relaxed up to 6 Å on each side of the interface, and the same atoms of each slab alone, for up to three pairs of endings. The values are those of the pair with the highest work of separation less the cost of its two cuts, which is the potential's less what the bare slabs gain in DFT. Band edges are those of the unstrained bulk crystals in HSE06, plus any spin–orbit shift from r²SCAN in VASP, lined up by the atoms' potentials in each slab's middle, and followed to the interface along any field there.", "check_against_measurements": {"summary": "The valence offsets were compared with published measurements on 103 pairs, whatever face was measured, and the conduction offsets on 40, many of them derived from measured gaps. They were 0.91 and 0.93 eV off (root mean square). Half of the valence offsets were within 0.38 eV, but 19 missed by over 1 eV, and the worst by 3.9 eV. Sorted afterwards, those with a face that is said to be made neutral by a partly filled plane, or with a warning of a field, did no better than predicting no change, and those with a gap of over 6 eV were about 1.2 eV off. The work and the dipole are unchecked. About a fifth of the library was added after this comparison: most of its magnets, ordered alloys and semimetals, every crystal of over 24 atoms, and those with Pr, Nd or a noble gas.", "properties": {"valence offset": {"bar": "missed, with a mean error in a change of 0.92 eV, against a bar of 0.35 and 1.76 for predicting no change", "least_change_taken_as_resolved": "0.95 eV"}, "conduction offset": {"bar": "missed, with a mean error in a change of 0.70 eV, against a bar of 0.35 and 1.42 for predicting no change", "least_change_taken_as_resolved": "0.95 eV"}}}, "known_limit": "Our DFT code often warns that a k-mesh, which is shifted off Γ, lacks the crystal's symmetry. For 107 bulk crystals with that warning, the HSE06 gaps were within 0.1 eV of VASP's. Its effect on the slabs is untested.", "warnings": ["Under this face, InGaN₂'s ordered cell has planes with unlike shares of In and Ga, where a random alloy's are alike. So its bare levels and the values belong to this ordering and ending, and needn't be the alloy's.", "InGaN₂ is a small ordered cell, which stands for a crystal whose mixed atoms are usually disordered. Its gap and band edges may differ from a random one's by a few tenths of an eV.", "Nothing tests how far the two crystals would react in time, or whether this interface could be grown. Other faces, endings or oxygen contents can give very different values."], "substrate": {"formula": "InGaN2", "space_group": "Pmc2_1", "lattice_lengths_A": [3.341, 5.848, 5.45], "face": "(100)", "cells_in_the_ending": 1, "outer_planes_before_relaxing": "In₂N₂, Ga₂N₂ at 1.7 Å", "on_the_relaxed_bare_face": "each element's outermost atom lies at a depth of 0.0 Å for N, 0.1 Å for In and 1.6 Å for Ga", "hse06_gap_eV": 1.59, "r2scan_rvv10_gap_without_spin_orbit_coupling_eV": 0.82, "spin_orbit_coupling_included": true, "bare_ionisation_energy_eV": 5.53, "bare_electron_affinity_eV": 3.94}, "film": {"formula": "Ba3Nb2O8", "space_group": "R-3m", "lattice_lengths_A": [6.006, 6.006, 21.349], "face": "(0001)", "cells_in_the_ending": 1, "outer_planes_before_relaxing": "Ba, O₃ at 0.7 Å, Nb at 1.3 Å, O at 2.6 Å", "on_the_relaxed_bare_face": "each element's outermost atom lies at a depth of 0.0 Å for Ba, 0.3 Å for O and 1.2 Å for Nb", "note": "The lattice lengths are the unstrained crystal's, and the bare levels the strained film's.", "hse06_gap_eV": 6.19, "r2scan_rvv10_gap_without_spin_orbit_coupling_eV": 5.24, "spin_orbit_coupling_included": true, "bare_ionisation_energy_eV": 5.53, "bare_electron_affinity_eV": -0.66}, "fit": "2 cells of Ba₃Nb₂O₈(0001) on 2 of InGaN₂(100), with [1-210] along [010], in 63.7 Å² and 190 atoms; the film is strained by +4.8% and −2.6% in the plane and −0.6% along its normal", "values": {"valence_offset_eV": -2.44, "conduction_offset_eV": 2.15, "work_of_separation_J_per_m2": 0.77, "shortest_distance_across_A": 2.21, "interface_dipole_eV": -2.44, "alignment": "straddling (type I), with the lower conduction edge in InGaN₂ and the higher valence edge in InGaN₂"}, "standard_errors": {}, "definitions": {"valence_offset_eV": "The film's valence edge less the substrate's.", "conduction_offset_eV": "The film's conduction edge less the substrate's.", "work_of_separation_J_per_m2": "The energy to part the interface into two relaxed slabs, with the film still strained.", "shortest_distance_across_A": "The shortest distance between an atom of the substrate and one of the film.", "interface_dipole_eV": "How far joining raises the film's levels against the substrate's, from where a common vacuum level puts them."}, "search": ["the learned potential PET-MAD, with D3's dispersion, relaxed 32 placings of 2 pairs of endings, and has a work of separation of 0.71 J/m² for this one", "InGaN₂ ends, before relaxing and in one cell of its face, in In₂N₂, Ga₂N₂ at 1.7 Å", "Ba₃Nb₂O₈ ends, before relaxing and in one cell of its face, in Ba, O₃ at 0.7 Å, Nb at 1.3 Å, O at 2.6 Å", "InGaN₂'s indices are on its ordered cell's axes, and its (100) is the (11-20) face of its parent wurtzite"], "other_endings": ["in the same DFT with InGaN₂ ending in Ga₂N₂, In₂N₂ at 1.7 Å, which ranks 0.18 J/m² behind: valence offset −1.29 eV, conduction offset +3.31 eV, dipole −2.47 eV and work of separation 0.59 J/m², with a bare ionisation energy of 6.71 eV for InGaN₂ and O–Ga nearest across (its joined cell's furthest atom, of O, moved 1.69 Å; less sure, for a rearranged joined cell)"], "bonding": "shortest distance across 2.21 Å (O–In, the film's atom first); contacts within 1.17 times their covalent radii and 0.7 Å of both atoms' shortest: O–In 3.1 per nm² at 2.21–2.24 Å, Ba–N 3.1 per nm² at 2.73–2.75 Å, Ba–In 1.6 per nm² at 3.14 Å", "structure": {"cell_A": [[0.0, 5.848, 0.0], [-10.899, 0.0, 0.0], [0.0, 0.0, 57.6]], "symbols": "Ga Ga N N In In N N Ga Ga N N In In N N Ga Ga N N In In N N Ga Ga N N In In N N Ga Ga N N In In N N Ga Ga N N In In N N Ga Ga N N In In N N Ga Ga N N In In N N Ga Ga N N In In N N Ga Ga N N In In N N Ga Ga N N In In N N Ga Ga N N In In N N Ga Ga N N In In N N Ga Ga N N In In N N Ba O O O Nb O Ba O Nb O O O Ba Ba O O O Nb O Ba O Nb O O O Ba Ba O O O Nb O Ba O Nb O O O Ba Ba O O O Nb O Ba O Nb O O O Ba Ba O O O Nb O Ba O Nb O O O Ba Ba O O O Nb O Ba O Nb O O O Ba", "substrate_atoms": 112, "positions_from_the_learned_potential_A": [[-2.63, 3.64, 7.33], [-5.36, 2.21, 7.33], [-0.83, 3.78, 7.0], [-3.56, 2.07, 7.0], [-5.47, 4.88, 8.64], [-2.74, 0.97, 8.64], [-3.3, 4.76, 8.74], [-0.58, 1.09, 8.74], [-2.71, 3.85, 10.42], [-5.44, 2.0, 10.42], [-0.77, 3.78, 10.36], [-3.49, 2.07, 10.37], [-5.45, 4.84, 12.05], [-2.72, 1.01, 12.05], [-3.28, 4.77, 12.05], [-0.55, 1.08, 12.05], [-2.72, 3.86, 13.72], [-5.44, 1.99, 13.72], [-0.77, 3.76, 13.72], [-3.5, 2.09, 13.72], [-5.45, 4.84, 15.39], [-2.72, 1.01, 15.39], [-3.28, 4.77, 15.39], [-0.55, 1.08, 15.39], [-2.72, 3.86, 17.06], [-5.44, 1.99, 17.06], [-0.77, 3.76, 17.06], [-3.5, 2.09, 17.06], [-5.45, 4.84, 18.73], [-2.72, 1.01, 18.73], [-3.28, 4.77, 18.73], [-0.55, 1.08, 18.73], [-2.72, 3.86, 20.4], [-5.44, 1.99, 20.4], [-0.77, 3.76, 20.4], [-3.5, 2.09, 20.4], [-5.45, 4.84, 22.08], [-2.72, 1.01, 22.08], [-3.28, 4.77, 22.08], [-0.55, 1.08, 22.08], [-2.72, 3.86, 23.75], [-5.44, 1.99, 23.75], [-0.77, 3.76, 23.75], [-3.5, 2.09, 23.75], [-5.45, 4.79, 25.47], [-2.72, 0.96, 25.37], [-3.27, 4.72, 25.42], [-0.56, 1.08, 25.4], [-2.71, 3.77, 27.09], [-5.42, 1.9, 27.12], [-0.76, 3.78, 27.2], [-3.48, 1.99, 27.11], [-5.41, 4.73, 28.88], [-2.65, 0.64, 28.54], [-3.32, 4.56, 28.72], [-0.63, 1.08, 28.71], [-8.08, 3.64, 7.33], [-10.81, 2.21, 7.33], [-6.28, 3.78, 7.0], [-9.01, 2.07, 7.0], [-0.02, 4.88, 8.64], [-8.19, 0.97, 8.64], [-8.75, 4.76, 8.74], [-6.03, 1.09, 8.74], [-8.16, 3.85, 10.42], [-10.89, 2.0, 10.42], [-6.22, 3.78, 10.36], [-8.94, 2.07, 10.37], [-10.9, 4.84, 12.05], [-8.17, 1.01, 12.05], [-8.73, 4.77, 12.05], [-6.0, 1.08, 12.05], [-8.17, 3.86, 13.72], [-10.89, 1.99, 13.72], [-6.22, 3.76, 13.72], [-8.95, 2.09, 13.72], [-10.9, 4.84, 15.39], [-8.17, 1.01, 15.39], [-8.73, 4.77, 15.39], [-6.0, 1.08, 15.39], [-8.17, 3.86, 17.06], [-10.89, 1.99, 17.06], [-6.22, 3.76, 17.06], [-8.95, 2.09, 17.06], [-10.9, 4.84, 18.73], [-8.17, 1.01, 18.73], [-8.73, 4.77, 18.73], [-6.0, 1.08, 18.73], [-8.17, 3.86, 20.4], [-10.89, 1.99, 20.4], [-6.22, 3.76, 20.4], [-8.95, 2.09, 20.4], [-10.9, 4.84, 22.08], [-8.17, 1.01, 22.08], [-8.73, 4.77, 22.08], [-6.0, 1.08, 22.08], [-8.17, 3.86, 23.75], [-10.89, 1.99, 23.75], [-6.22, 3.76, 23.75], [-8.95, 2.09, 23.75], [-0.01, 4.83, 25.46], [-8.16, 1.0, 25.34], [-8.72, 4.78, 25.39], [-5.99, 1.04, 25.4], [-8.17, 3.89, 27.07], [-0.06, 1.97, 27.11], [-6.22, 3.68, 27.17], [-9.01, 2.15, 27.0], [-10.77, 4.94, 28.83], [-8.0, 0.94, 28.31], [-8.68, 4.84, 28.67], [-5.98, 0.94, 28.71], [-9.97, 2.98, 50.6], [-6.78, 4.76, 49.8], [-7.61, 1.9, 50.2], [-10.11, 5.58, 50.02], [-6.37, 3.01, 49.4], [-9.81, 2.82, 48.18], [-8.22, 0.26, 47.98], [-6.46, 2.63, 47.59], [-10.03, 2.99, 46.36], [-9.15, 1.5, 45.74], [-9.14, 4.48, 45.74], [-6.36, 0.06, 45.77], [-6.39, 2.99, 45.05], [-8.19, 0.06, 43.68], [-5.42, 1.56, 42.99], [-5.45, 4.43, 42.98], [-8.22, 2.98, 42.96], [-9.99, 2.99, 42.36], [-8.14, 0.07, 41.12], [-6.38, 2.99, 40.83], [-4.62, 0.06, 40.53], [-8.22, 0.07, 39.29], [-7.33, 4.42, 38.66], [-7.32, 1.55, 38.67], [-4.55, 2.98, 38.7], [-4.57, 0.07, 37.97], [-6.37, 2.99, 36.61], [-9.05, 1.56, 35.91], [-9.08, 4.43, 35.91], [-6.4, 0.06, 35.88], [-8.2, 0.06, 35.3], [-6.19, 3.54, 33.94], [-4.35, 5.72, 33.74], [-8.73, 5.81, 33.53], [-6.35, 2.85, 32.23], [-5.91, 1.08, 32.17], [-5.52, 4.01, 30.96], [-8.12, 2.91, 31.82], [-8.0, 5.63, 31.23], [-4.52, 0.06, 50.6], [-1.33, 1.84, 49.8], [-2.16, 4.83, 50.2], [-4.66, 2.66, 50.02], [-0.92, 0.08, 49.4], [-4.36, 5.74, 48.18], [-2.77, 3.18, 47.98], [-1.01, 5.55, 47.59], [-4.58, 0.07, 46.36], [-3.7, 4.42, 45.74], [-3.69, 1.55, 45.74], [-0.91, 2.98, 45.77], [-0.94, 0.07, 45.05], [-2.74, 2.99, 43.68], [-10.87, 4.48, 42.99], [-10.9, 1.5, 42.98], [-2.77, 0.06, 42.96], [-4.54, 0.06, 42.36], [-2.69, 2.99, 41.12], [-0.93, 0.07, 40.83], [-10.07, 2.99, 40.53], [-2.77, 2.99, 39.29], [-1.88, 1.5, 38.66], [-1.87, 4.48, 38.67], [-10.0, 0.06, 38.7], [-10.02, 2.99, 37.97], [-0.93, 0.06, 36.61], [-3.6, 4.48, 35.91], [-3.63, 1.5, 35.91], [-0.95, 2.98, 35.88], [-2.74, 2.99, 35.27], [-1.07, 5.49, 33.93], [-9.99, 3.2, 33.76], [-3.04, 3.05, 33.45], [-0.98, 0.19, 32.16], [-0.09, 4.76, 31.06], [-0.37, 1.89, 32.01], [-2.7, 0.28, 31.52], [-2.51, 3.15, 30.93]], "relaxed_positions_A": [[-2.63, 3.64, 7.33], [-5.36, 2.21, 7.33], [-0.83, 3.78, 7.0], [-3.56, 2.07, 7.0], [-5.47, 4.88, 8.64], [-2.74, 0.97, 8.64], [-3.3, 4.76, 8.74], [-0.58, 1.09, 8.74], [-2.71, 3.85, 10.42], [-5.44, 2.0, 10.42], [-0.77, 3.78, 10.36], [-3.49, 2.07, 10.37], [-5.45, 4.84, 12.05], [-2.72, 1.01, 12.05], [-3.28, 4.77, 12.05], [-0.55, 1.08, 12.05], [-2.72, 3.86, 13.72], [-5.44, 1.99, 13.72], [-0.77, 3.76, 13.72], [-3.5, 2.09, 13.72], [-5.45, 4.84, 15.39], [-2.72, 1.01, 15.39], [-3.28, 4.77, 15.39], [-0.55, 1.08, 15.39], [-2.72, 3.86, 17.06], [-5.44, 1.99, 17.06], [-0.77, 3.76, 17.06], [-3.5, 2.09, 17.06], [-5.45, 4.84, 18.73], [-2.72, 1.01, 18.73], [-3.28, 4.77, 18.73], [-0.55, 1.08, 18.73], [-2.72, 3.86, 20.4], [-5.44, 1.99, 20.4], [-0.77, 3.76, 20.4], [-3.5, 2.09, 20.4], [-5.45, 4.84, 22.08], [-2.72, 1.01, 22.08], [-3.28, 4.77, 22.08], [-0.55, 1.08, 22.08], [-2.72, 3.86, 23.75], [-5.44, 1.99, 23.75], [-0.77, 3.76, 23.75], [-3.5, 2.09, 23.75], [-5.45, 4.79, 25.48], [-2.72, 0.97, 25.38], [-3.27, 4.72, 25.42], [-0.56, 1.07, 25.39], [-2.71, 3.77, 27.08], [-5.41, 1.91, 27.11], [-0.76, 3.78, 27.2], [-3.47, 1.99, 27.12], [-5.41, 4.73, 28.89], [-2.64, 0.65, 28.57], [-3.31, 4.56, 28.71], [-0.61, 1.06, 28.7], [-8.08, 3.64, 7.33], [-10.81, 2.21, 7.33], [-6.28, 3.78, 7.0], [-9.01, 2.07, 7.0], [-0.02, 4.88, 8.64], [-8.19, 0.97, 8.64], [-8.75, 4.76, 8.74], [-6.03, 1.09, 8.74], [-8.16, 3.85, 10.42], [-10.89, 2.0, 10.42], [-6.22, 3.78, 10.36], [-8.94, 2.07, 10.37], [-10.9, 4.84, 12.05], [-8.17, 1.01, 12.05], [-8.73, 4.77, 12.05], [-6.0, 1.08, 12.05], [-8.17, 3.86, 13.72], [-10.89, 1.99, 13.72], [-6.22, 3.76, 13.72], [-8.95, 2.09, 13.72], [-10.9, 4.84, 15.39], [-8.17, 1.01, 15.39], [-8.73, 4.77, 15.39], [-6.0, 1.08, 15.39], [-8.17, 3.86, 17.06], [-10.89, 1.99, 17.06], [-6.22, 3.76, 17.06], [-8.95, 2.09, 17.06], [-10.9, 4.84, 18.73], [-8.17, 1.01, 18.73], [-8.73, 4.77, 18.73], [-6.0, 1.08, 18.73], [-8.17, 3.86, 20.4], [-10.89, 1.99, 20.4], [-6.22, 3.76, 20.4], [-8.95, 2.09, 20.4], [-10.9, 4.84, 22.08], [-8.17, 1.01, 22.08], [-8.73, 4.77, 22.08], [-6.0, 1.08, 22.08], [-8.17, 3.86, 23.75], [-10.89, 1.99, 23.75], [-6.22, 3.76, 23.75], [-8.95, 2.09, 23.75], [-0.01, 4.82, 25.46], [-8.16, 1.01, 25.35], [-8.72, 4.78, 25.38], [-5.99, 1.05, 25.4], [-8.16, 3.9, 27.07], [-0.05, 1.97, 27.11], [-6.22, 3.68, 27.17], [-9.01, 2.16, 27.01], [-10.76, 4.92, 28.83], [-7.99, 0.98, 28.34], [-8.67, 4.86, 28.66], [-5.96, 0.95, 28.72], [-9.98, 2.98, 50.6], [-6.79, 4.76, 49.8], [-7.61, 1.9, 50.21], [-10.12, 5.58, 50.02], [-6.38, 3.01, 49.4], [-9.82, 2.82, 48.18], [-8.23, 0.26, 47.98], [-6.46, 2.62, 47.59], [-10.04, 2.99, 46.36], [-9.16, 1.5, 45.74], [-9.15, 4.48, 45.75], [-6.37, 0.06, 45.77], [-6.4, 2.99, 45.05], [-8.2, 0.06, 43.68], [-5.43, 1.56, 42.99], [-5.46, 4.43, 42.98], [-8.22, 2.98, 42.96], [-10.0, 2.99, 42.36], [-8.14, 0.06, 41.13], [-6.39, 2.99, 40.83], [-4.63, 0.06, 40.53], [-8.23, 0.07, 39.29], [-7.34, 4.42, 38.67], [-7.33, 1.55, 38.67], [-4.56, 2.98, 38.7], [-4.58, 0.07, 37.97], [-6.38, 2.99, 36.61], [-9.06, 1.56, 35.91], [-9.09, 4.43, 35.91], [-6.41, 0.06, 35.88], [-8.2, 0.06, 35.3], [-6.22, 3.53, 33.95], [-4.35, 5.73, 33.74], [-8.74, 5.82, 33.54], [-6.36, 2.85, 32.23], [-5.93, 1.07, 32.17], [-5.53, 4.02, 30.98], [-8.14, 2.9, 31.82], [-8.02, 5.61, 31.23], [-4.53, 0.06, 50.6], [-1.34, 1.84, 49.8], [-2.16, 4.83, 50.21], [-4.67, 2.66, 50.02], [-0.93, 0.08, 49.4], [-4.37, 5.74, 48.18], [-2.78, 3.18, 47.98], [-1.01, 5.55, 47.59], [-4.59, 0.07, 46.36], [-3.71, 4.42, 45.74], [-3.7, 1.55, 45.75], [-0.92, 2.98, 45.77], [-0.95, 0.07, 45.05], [-2.75, 2.99, 43.68], [-10.88, 4.48, 42.99], [-10.91, 1.5, 42.98], [-2.78, 0.06, 42.96], [-4.55, 0.06, 42.36], [-2.69, 2.99, 41.13], [-0.94, 0.07, 40.83], [-10.08, 2.99, 40.53], [-2.78, 2.99, 39.29], [-1.89, 1.5, 38.67], [-1.88, 4.48, 38.67], [-10.01, 0.06, 38.7], [-10.03, 2.99, 37.97], [-0.93, 0.06, 36.61], [-3.61, 4.48, 35.91], [-3.64, 1.5, 35.91], [-0.96, 2.98, 35.88], [-2.75, 2.99, 35.27], [-1.1, 5.5, 33.91], [-10.0, 3.19, 33.76], [-3.05, 3.05, 33.46], [-0.99, 0.2, 32.14], [-0.1, 4.76, 31.06], [-0.38, 1.89, 32.0], [-2.71, 0.29, 31.48], [-2.55, 3.16, 30.92]], "largest_force_eV_per_A": 0.044}, "run_times": ["structure search with the learned potential PET-MAD and D3 (190 atoms): 755 s on 16 vCPUs (AMD EPYC).", "r²SCAN+rVV10 potentials and edges of a bulk crystal in our DFT code, 2 runs (8 to 13 atoms): 4 to 6 s each on 16 vCPUs (AMD EPYC).", "HSE06 band edges of a bulk crystal in our DFT code, 2 runs (8 to 13 atoms): 11 to 22 s each on 16 vCPUs (AMD EPYC).", "r²SCAN+rVV10 relaxation of a slab in our DFT code, 5 runs (78 to 190 atoms): 83 to 1,162 s each on 16 vCPUs (Intel Xeon).", "r²SCAN+rVV10 single point of a slab in our DFT code, 5 runs (78 to 190 atoms): 58 to 229 s each on 16 vCPUs (Intel Xeon)."]}